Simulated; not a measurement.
{"material": "Fd-3m HfMo₂(100) on Fm-3m MnS(100)", "family": "metals on semiconductors and insulators", "design": {"substrate": "MnS", "film": "HfMo2", "fit": 1}, "method": "One abrupt interface between two stoichiometric slabs in vacuum, at 0 K, with the film strained to the substrate. Indices are on the axes of each space group's standard setting. Each crystal was relaxed beforehand in r²SCAN+rVV10 in VASP. The learned potential PET-MAD ranked its faces and endings, and with D3 chose the arrangement, and but for magnetic metals and some other magnets set the film's thinning and inner displacements and each slab's far face, which DFT holds as they are. r²SCAN+rVV10 in our DFT code (PAW, 480 eV, dipole correction) relaxed up to 6 Å on each side of the interface, and the same atoms of each slab alone, for up to three pairs of endings. The values are those of the pair with the highest work of separation less the cost of its two cuts, which is the potential's less what the bare slabs gain in DFT. Band edges are those of the unstrained bulk crystals in HSE06, plus any spin–orbit shift from r²SCAN in VASP, lined up by the atoms' potentials in each slab's middle, and followed to the interface along any field there.", "check_against_measurements": {"summary": "The barriers were compared with published measurements on 249 pairs, whatever face was measured and with a pair's two barriers related by its measured gap, and were 0.45 eV off for electrons and 0.53 for holes (root mean square), with the largest misses on wide gaps. Their differences between two substrates under one metal beat predicting none, though for electrons only narrowly without the gaps of over 5 eV, but those between two metals on one substrate didn't: they were 0.44 eV off against 0.38, though 70% of those measured at 0.2 eV or more had the right sign. The works were compared with those of 62 pairs, mostly from liquid drops on ceramics or glass and then raised by 28% (the median by which the solid metals' calculated surface energies exceed their liquids' measured surface tensions), and were 0.76 J/m² too high on average, most of all on nitrides, SiC and diamond, and their differences were worse than predicting none (1.04 against 0.54 J/m²). The dipole is unchecked. Where two metals' barriers were calculated to differ by 0.65 eV or more, the measured difference was typically a third of that, so a ranking of metals is the calculation's, and may not hold in real contacts. The 25 electron barriers that were calculated at 0.6 eV or less, with 1.5 eV or more for holes, were 0.5 eV too low on average. About a fifth of the library was added after this comparison: most of its magnets, ordered alloys and semimetals, every crystal of over 24 atoms, and those with Pr, Nd or a noble gas. Eleven electron barriers with those metals, seven of them Cr's, were then 0.77 eV off, or 0.43 without Cr on BN, which was 2.2 eV too low. Three more were stopped unfinished.", "properties": {"electron barrier": {"bar": "missed, with an error in a change of substrate of 0.63 eV, against a bar of 0.40 and 1.31 for predicting no change", "least_change_taken_as_resolved": "0.65 eV"}, "hole barrier": {"bar": "missed, with an error in a change of substrate of 0.80 eV, against a bar of 0.40 and 1.71 for predicting no change", "least_change_taken_as_resolved": "0.8 eV"}}, "failed": {"a barrier's change between two metals on one substrate": "an error of 0.44 eV, against a bar of 0.40 and 0.38 for predicting no change", "work of separation": "an error in a change of 1.04 J/m², against a bar of 0.45 and 0.54 for predicting no change"}}, "known_limit": "Against measurements of liquid metals on crystals with a gap, this method's works of separation did worse than predicting no change. They are those of ideal, clean faces, and can be many times the measured ones, above all on diamond, SiC and nitrides. Our DFT code often warns that a k-mesh, which is shifted off Γ, lacks the crystal's symmetry. For 107 bulk crystals with that warning, the HSE06 gaps were within 0.1 eV of VASP's. Its effect on the slabs is untested.", "warnings": ["HSE06 can miss a magnet's gap by over 1 eV. It makes those of iron(III)'s and chromium(III)'s oxides too wide, and those of manganese(II)'s compounds too narrow.", "Nothing tests how far the two crystals would react in time, or whether this interface could be grown. Other faces, endings or oxygen contents can give very different values."], "caution": "Some of these results are doubtful; see the notes after them.", "substrate": {"formula": "MnS", "space_group": "Fm-3m", "lattice_lengths_A": [5.145, 5.145, 5.145], "face": "(100)", "cells_in_the_ending": 1, "outer_planes_before_relaxing": "Mn₂S₂, Mn₂S₂ at 2.6 Å", "on_the_relaxed_bare_face": "each element's outermost atom lies at a depth of 0.0 Å for S and 0.2 Å for Mn", "space_group_note": "The group is that without the spins. The cell was relaxed in a magnetic order of lower symmetry.", "hse06_gap_eV": 2.82, "r2scan_rvv10_gap_without_spin_orbit_coupling_eV": 1.64, "spin_orbit_coupling_included": false, "bare_ionisation_energy_eV": 5.33, "bare_electron_affinity_eV": 2.51}, "film": {"formula": "HfMo2", "space_group": "Fd-3m", "lattice_lengths_A": [7.535, 7.535, 7.535], "face": "(100)", "cells_in_the_ending": 1, "outer_planes_before_relaxing": "Mo₂, Hf at 0.9 Å, Mo₂ at 1.9 Å, Hf at 2.8 Å", "on_the_relaxed_bare_face": "each element's outermost atom lies at a depth of 0.0 Å for Mo and 1.0 Å for Hf", "note": "The lattice lengths are the unstrained crystal's, and the bare levels the strained film's.", "bare_work_function_eV": 3.77}, "fit": "2 cells of HfMo₂(100) on 2 of MnS(100), with [010] along [01-1], in 52.9 Å² and 98 atoms; the film is strained by −3.2% and −3.6% in the plane and +3.8% along its normal", "values": {"electron_barrier_eV": 1.49, "hole_barrier_eV": 1.33, "work_of_separation_J_per_m2": 3.02, "shortest_distance_across_A": 2.5, "interface_dipole_eV": -0.22}, "standard_errors": {}, "definitions": {"electron_barrier_eV": "The substrate's conduction edge less the Fermi level.", "hole_barrier_eV": "The Fermi level less the substrate's valence edge.", "work_of_separation_J_per_m2": "The energy to part the interface into two relaxed slabs, with the film still strained.", "shortest_distance_across_A": "The shortest distance between an atom of the substrate and one of the film.", "interface_dipole_eV": "How far joining raises the film's levels against the substrate's, from where a common vacuum level puts them."}, "search": ["the learned potential PET-MAD, with D3's dispersion, relaxed 32 placings of 3 pairs of endings, and has a work of separation of 2.11 J/m² for this one", "MnS ends, before relaxing and in one cell of its face, in Mn₂S₂, Mn₂S₂ at 2.6 Å", "HfMo₂ ends, before relaxing and in one cell of its face, in Mo₂, Hf at 0.9 Å, Mo₂ at 1.9 Å, Hf at 2.8 Å", "the potential has no spin, and was given Mg in place of Mn"], "other_endings": ["in the same DFT with HfMo₂ ending in Hf, Mo₂ at 0.9 Å, Hf at 1.9 Å, Mo₂ at 2.8 Å, which ranks 0.67 J/m² behind: electron barrier 1.37 eV, hole barrier 1.45 eV, dipole +0.07 eV and work of separation 2.35 J/m², with a bare work function of 3.95 eV for HfMo₂ and Hf–S nearest across (its joined cell's furthest atom, of Mn, moved 0.90 Å)", "in the same DFT with HfMo₂ ending in Mo, Hf at 0.9 Å, Mo₂ at 1.9 Å, Hf at 2.8 Å (the cut goes through a plane of Mo₂, and leaves it partly filled, with Mo), which ranks 1.08 J/m² behind: electron barrier 1.59 eV, hole barrier 1.23 eV, dipole −0.14 eV and work of separation 2.22 J/m², with a bare work function of 3.95 eV for HfMo₂ and Mo–S nearest across (its joined cell's furthest atom, of Mn, moved 1.10 Å; less sure, for a rearranged bare slab)"], "bonding": "shortest distance across 2.50 Å (Mo–S, the film's atom first); contacts within 1.17 times their covalent radii and 0.7 Å of both atoms' shortest: Mo–S 15.1 per nm² at 2.50–2.52 Å, Hf–S 3.8 per nm² at 2.71–2.72 Å, Mo–Mn 30.2 per nm² at 2.74–2.97 Å, Hf–Mn 11.3 per nm² at 3.00–3.31 Å", "magnetism": ["bulk MnS is antiferromagnetic, with 4.3 µB on Mn, which came lowest from 3 collinear starts in VASP's r²SCAN before it was relaxed, by 76 meV for each magnetic atom; longer and non-collinear orders weren't tried, and the real crystal's may differ", "in our DFT code's spheres, which differ from VASP's, its magnetic atoms nearest the interface have 3.7 µB on Mn, against 4.3 µB on Mn at the bare face; inside the slab they have 4.3 µB on Mn", "MnS's cells are counted as magnetic ones, and its slab's moments needn't cancel", "with spins started as in the bulk, the joined cell has 2.7 µB, and its parts 0.0"], "moments_of_the_structures_atoms_bohr_magnetons": [4.29, 0.03, -4.29, -0.03, 4.3, -0.01, -4.3, 0.01, 4.29, 0.0, -4.29, -0.0, 4.28, 0.0, -4.28, 0.0, 4.29, -0.0, -4.27, -0.01, 4.24, -0.02, -4.28, 0.0, 3.66, -0.01, -3.85, 0.02, 4.29, 0.03, -4.29, -0.03, 4.3, -0.01, -4.3, 0.01, 4.29, 0.0, -4.29, -0.0, 4.28, -0.0, -4.28, -0.0, 4.27, 0.01, -4.29, 0.0, 4.28, -0.0, -4.24, 0.02, 3.85, -0.02, -3.66, 0.01, 0.25, 0.18, 0.18, -0.01, 0.04, 0.04, 0.01, 0.01, -0.0, 0.01, -0.0, 0.0, 0.01, 0.04, 0.04, 0.01, -0.1, -0.08, 0.02, -0.02, 0.01, 0.25, 0.18, 0.19, -0.01, 0.03, 0.04, 0.01, -0.0, 0.01, 0.01, 0.0, -0.0, 0.0, -0.04, -0.04, -0.01, 0.1, 0.07, -0.02, 0.02, -0.02], "structure": {"cell_A": [[0.0, 7.261, 0.0], [-7.292, 0.0, 0.0], [0.0, 0.0, 43.2]], "symbols": "Mn S Mn S Mn S Mn S Mn S Mn S Mn S Mn S Mn S Mn S Mn S Mn S Mn S Mn S Mn S Mn S Mn S Mn S Mn S Mn S Mn S Mn S Mn S Mn S Mn S Mn S Mn S Mn S Hf Mo Mo Hf Mo Mo Hf Mo Mo Hf Mo Mo Hf Mo Mo Hf Mo Mo Hf Mo Mo Hf Mo Mo Hf Mo Mo Hf Mo Mo Hf Mo Mo Hf Mo Mo Hf Mo Mo Hf Mo Mo", "substrate_atoms": 56, "positions_from_the_learned_potential_A": [[-3.65, 3.57, 6.81], [-1.82, 5.38, 6.62], [-3.65, 7.2, 6.81], [-1.82, 1.75, 6.62], [-1.82, 5.38, 9.24], [-3.65, 7.2, 9.33], [-1.82, 1.75, 9.24], [-3.65, 3.57, 9.33], [-3.65, 7.2, 11.9], [-1.82, 1.75, 11.9], [-3.65, 3.57, 11.9], [-1.82, 5.38, 11.9], [-1.82, 1.77, 14.47], [-3.65, 3.58, 14.47], [-1.82, 5.4, 14.47], [-3.65, 7.21, 14.47], [-3.65, 3.6, 17.05], [-1.82, 5.41, 17.05], [-3.65, 7.23, 17.05], [-1.82, 1.78, 17.05], [-1.85, 5.44, 19.59], [-3.67, 7.25, 19.75], [-1.8, 1.76, 19.58], [-3.63, 3.58, 19.64], [-3.75, 0.08, 22.34], [-1.76, 1.72, 22.5], [-3.49, 3.45, 22.05], [-1.86, 5.44, 22.24], [-0.0, 3.57, 6.81], [-5.47, 5.38, 6.62], [-0.0, 7.2, 6.81], [-5.47, 1.75, 6.62], [-5.47, 5.38, 9.24], [-0.0, 7.2, 9.33], [-5.47, 1.75, 9.24], [-0.0, 3.57, 9.33], [-7.29, 7.2, 11.9], [-5.47, 1.75, 11.9], [-7.29, 3.57, 11.9], [-5.47, 5.38, 11.9], [-5.47, 1.77, 14.47], [-7.29, 3.58, 14.47], [-5.47, 5.4, 14.47], [-7.29, 7.21, 14.47], [-7.29, 3.6, 17.05], [-5.47, 5.41, 17.05], [-7.29, 7.23, 17.05], [-5.47, 1.78, 17.05], [-5.44, 5.39, 19.58], [-7.28, 7.21, 19.64], [-5.5, 1.81, 19.59], [-0.02, 3.62, 19.75], [-7.14, 7.08, 22.05], [-5.5, 1.81, 22.24], [-0.11, 3.71, 22.34], [-5.4, 5.35, 22.5], [-2.56, 6.13, 36.58], [-1.66, 3.38, 35.82], [-7.08, 5.25, 35.82], [-4.37, 4.32, 34.8], [-1.63, 5.22, 33.86], [-7.1, 3.41, 33.85], [-2.54, 2.5, 32.91], [-1.63, 7.04, 31.93], [-3.46, 5.22, 31.93], [-0.72, 4.31, 30.97], [-1.63, 1.59, 29.99], [-3.46, 3.4, 29.99], [-2.55, 6.13, 29.02], [-1.63, 3.4, 28.05], [-7.1, 5.22, 28.05], [-4.36, 4.31, 27.1], [-1.61, 5.2, 26.16], [-7.09, 3.39, 26.11], [-2.53, 2.48, 25.15], [-1.56, 7.02, 24.26], [-3.44, 5.16, 24.26], [-6.2, 2.5, 36.58], [-5.31, 7.01, 35.82], [-3.43, 1.62, 35.82], [-0.72, 0.69, 34.8], [-5.28, 1.59, 33.86], [-3.46, 7.04, 33.85], [-6.19, 6.13, 32.91], [-5.28, 3.41, 31.93], [-7.1, 1.59, 31.93], [-4.37, 0.68, 30.97], [-5.28, 5.22, 29.99], [-7.1, 7.03, 29.99], [-6.19, 2.5, 29.02], [-5.28, 7.03, 28.05], [-3.45, 1.59, 28.05], [-0.71, 0.68, 27.1], [-5.25, 1.57, 26.15], [-3.44, 7.02, 26.11], [-6.17, 6.11, 25.15], [-5.21, 3.39, 24.26], [-7.09, 1.52, 24.26]], "relaxed_positions_A": [[-3.65, 3.57, 6.81], [-1.82, 5.38, 6.62], [-3.65, 7.2, 6.81], [-1.82, 1.75, 6.62], [-1.82, 5.38, 9.24], [-3.65, 7.2, 9.33], [-1.82, 1.75, 9.24], [-3.65, 3.57, 9.33], [-3.65, 7.2, 11.9], [-1.82, 1.75, 11.9], [-3.65, 3.57, 11.9], [-1.82, 5.38, 11.9], [-1.82, 1.77, 14.47], [-3.65, 3.58, 14.47], [-1.82, 5.4, 14.47], [-3.65, 7.21, 14.47], [-3.65, 3.6, 17.05], [-1.82, 5.41, 17.05], [-3.65, 7.23, 17.05], [-1.82, 1.78, 17.05], [-1.87, 5.5, 19.57], [-3.68, 7.28, 19.59], [-1.79, 1.78, 19.59], [-3.63, 3.63, 19.65], [-4.26, 0.62, 23.58], [-1.75, 1.77, 22.62], [-3.4, 3.34, 22.05], [-1.89, 5.53, 22.1], [-0.0, 3.57, 6.81], [-5.47, 5.38, 6.62], [-0.0, 7.2, 6.81], [-5.47, 1.75, 6.62], [-5.47, 5.38, 9.24], [-0.0, 7.2, 9.33], [-5.47, 1.75, 9.24], [-0.0, 3.57, 9.33], [-7.29, 7.2, 11.9], [-5.47, 1.75, 11.9], [-7.29, 3.57, 11.9], [-5.47, 5.38, 11.9], [-5.47, 1.77, 14.47], [-7.29, 3.58, 14.47], [-5.47, 5.4, 14.47], [-7.29, 7.21, 14.47], [-7.29, 3.6, 17.05], [-5.47, 5.41, 17.05], [-7.29, 7.23, 17.05], [-5.47, 1.78, 17.05], [-5.44, 5.41, 19.59], [-7.28, 7.26, 19.65], [-5.52, 1.87, 19.57], [-0.03, 3.65, 19.59], [-7.04, 6.97, 22.05], [-5.54, 1.9, 22.1], [-0.61, 4.25, 23.58], [-5.39, 5.4, 22.62], [-2.5, 6.12, 36.59], [-1.6, 3.37, 35.83], [-7.02, 5.23, 35.84], [-4.31, 4.3, 34.81], [-1.57, 5.21, 33.87], [-7.04, 3.39, 33.87], [-2.49, 2.49, 32.93], [-1.58, 7.02, 31.94], [-3.4, 5.2, 31.94], [-0.66, 4.3, 30.98], [-1.58, 1.58, 30.01], [-3.4, 3.39, 30.01], [-2.49, 6.11, 29.02], [-1.58, 3.38, 28.04], [-7.04, 5.21, 28.04], [-4.31, 4.3, 27.04], [-1.58, 5.2, 26.11], [-7.03, 3.38, 26.09], [-2.5, 2.5, 25.12], [-1.56, 7.02, 24.1], [-3.39, 5.18, 24.1], [-6.14, 2.49, 36.59], [-5.25, 7.0, 35.83], [-3.38, 1.6, 35.84], [-0.67, 0.67, 34.81], [-5.22, 1.58, 33.87], [-3.4, 7.02, 33.87], [-6.13, 6.12, 32.93], [-5.22, 3.39, 31.94], [-7.04, 1.57, 31.94], [-4.31, 0.67, 30.98], [-5.22, 5.21, 30.01], [-7.05, 7.02, 30.01], [-6.13, 2.48, 29.02], [-5.23, 7.01, 28.04], [-3.39, 1.58, 28.04], [-0.67, 0.67, 27.04], [-5.22, 1.57, 26.1], [-3.39, 7.01, 26.09], [-6.15, 6.13, 25.12], [-5.21, 3.39, 24.1], [-7.04, 1.55, 24.1]], "largest_force_eV_per_A": 0.062}, "notes_on_the_results": {"warnings": ["The joined cell has rearranged, moving an atom of Mn in MnS by 1.6 Å, and another search could end elsewhere."]}, "run_times": ["structure search with the learned potential PET-MAD and D3 (98 atoms): 113 s on 16 vCPUs (AMD EPYC).", "r²SCAN+rVV10 potentials and edges of a bulk crystal in our DFT code (4 atoms): 8 s on 16 vCPUs (AMD EPYC).", "HSE06 band edges of a bulk crystal in our DFT code (4 atoms): 10 s on 16 vCPUs (Intel Xeon).", "r²SCAN+rVV10 relaxation of a slab in our DFT code (98 atoms): 2,758 s on 16 vCPUs (Intel Xeon).", "r²SCAN+rVV10 single point of a slab in our DFT code, 3 runs (98 atoms): 444 to 765 s each on 60 vCPUs (AMD EPYC, Intel Xeon).", "r²SCAN+rVV10 relaxation of a slab in our DFT code, 7 runs (42 to 98 atoms): 81 to 1,808 s each on 16 vCPUs (Intel Xeon).", "r²SCAN+rVV10 single point of a slab in our DFT code, 4 runs (42 to 56 atoms): 72 to 222 s each on 16 vCPUs (Intel Xeon)."]}